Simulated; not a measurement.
{"material": "Im-3m Ir₃Ge₇(110) on Fm-3m PbSe(110)", "family": "metals on semiconductors and insulators", "design": {"substrate": "PbSe", "film": "Ir3Ge7", "fit": 1}, "method": "One abrupt interface between two stoichiometric slabs in vacuum, at 0 K, with the film strained to the substrate. Indices are on the axes of each space group's standard setting. Each crystal was relaxed beforehand in r²SCAN+rVV10 in VASP. The learned potential PET-MAD ranked its faces and endings, and with D3 chose the arrangement, and but for magnetic metals and some other magnets set the film's thinning and inner displacements and each slab's far face, which DFT holds as they are. r²SCAN+rVV10 in our DFT code (PAW, 480 eV, dipole correction) relaxed up to 6 Å on each side of the interface, and the same atoms of each slab alone, for up to three pairs of endings. The values are those of the pair with the highest work of separation less the cost of its two cuts, which is the potential's less what the bare slabs gain in DFT. Band edges are those of the unstrained bulk crystals in HSE06, plus any spin–orbit shift, lined up by the atoms' potentials in each slab's middle, and followed to the interface along any field there. The spin–orbit shifts of PbSe are HSE06's own, on that build. They're how far the whole zone's edges move, against the mean potential, when the coupling is turned on.", "check_against_measurements": {"summary": "The barriers were compared with published measurements on 249 pairs, whatever face was measured and with a pair's two barriers related by its measured gap, and were 0.45 eV off for electrons and 0.53 for holes (root mean square), with the largest misses on wide gaps. Their differences between two substrates under one metal beat predicting none, though for electrons only narrowly without the gaps of over 5 eV, but those between two metals on one substrate didn't: they were 0.44 eV off against 0.38, though 70% of those measured at 0.2 eV or more had the right sign. The works were compared with those of 62 pairs, mostly from liquid drops on ceramics or glass and then raised by 28% (the median by which the solid metals' calculated surface energies exceed their liquids' measured surface tensions), and were 0.76 J/m² too high on average, most of all on nitrides, SiC and diamond, and their differences were worse than predicting none (1.04 against 0.54 J/m²). The dipole is unchecked. Where two metals' barriers were calculated to differ by 0.65 eV or more, the measured difference was typically a third of that, so a ranking of metals is the calculation's, and may not hold in real contacts. The 25 electron barriers that were calculated at 0.6 eV or less, with 1.5 eV or more for holes, were 0.5 eV too low on average. About a fifth of the library was added after this comparison: most of its magnets, ordered alloys and semimetals, every crystal of over 24 atoms, and those with Pr, Nd or a noble gas. Eleven electron barriers with those metals, seven of them Cr's, were then 0.77 eV off, or 0.43 without Cr on BN, which was 2.2 eV too low. Three more were stopped unfinished.", "properties": {"electron barrier": {"bar": "missed, with an error in a change of substrate of 0.63 eV, against a bar of 0.40 and 1.31 for predicting no change", "least_change_taken_as_resolved": "0.65 eV"}, "hole barrier": {"bar": "missed, with an error in a change of substrate of 0.80 eV, against a bar of 0.40 and 1.71 for predicting no change", "least_change_taken_as_resolved": "0.8 eV"}}, "failed": {"a barrier's change between two metals on one substrate": "an error of 0.44 eV, against a bar of 0.40 and 0.38 for predicting no change", "work of separation": "an error in a change of 1.04 J/m², against a bar of 0.45 and 0.54 for predicting no change"}}, "known_limit": "Against measurements of liquid metals on crystals with a gap, this method's works of separation did worse than predicting no change. They are those of ideal, clean faces, and can be many times the measured ones, above all on diamond, SiC and nitrides. Our DFT code often warns that a k-mesh, which is shifted off Γ, lacks the crystal's symmetry. For 107 bulk crystals with that warning, the HSE06 gaps were within 0.1 eV of VASP's. Its effect on the slabs is untested.", "warnings": ["Nothing tests how far the two crystals would react in time, or whether this interface could be grown. Other faces, endings or oxygen contents can give very different values."], "caution": "Some of these results are doubtful; see the notes after them.", "substrate": {"formula": "PbSe", "space_group": "Fm-3m", "lattice_lengths_A": [6.145, 6.145, 6.145], "face": "(110)", "cells_in_the_ending": 1, "outer_planes_before_relaxing": "PbSe, PbSe at 2.2 Å", "on_the_relaxed_bare_face": "each element's outermost atom lies at a depth of 0.0 Å for Se and 0.0 Å for Pb", "hse06_gap_eV": 0.15, "r2scan_rvv10_gap_without_spin_orbit_coupling_eV": 0.57, "spin_orbit_coupling_included": true, "bare_ionisation_energy_eV": 4.63, "bare_electron_affinity_eV": 4.48}, "film": {"formula": "Ir3Ge7", "space_group": "Im-3m", "lattice_lengths_A": [8.674, 8.674, 8.674], "face": "(110)", "cells_in_the_ending": 1, "outer_planes_before_relaxing": "Ir₂Ge₂, Ge₂ at 1.0 Å, Ir₂Ge₂ at 2.0 Å, Ge₂ at 2.5 Å", "on_the_relaxed_bare_face": "each element's outermost atom lies at a depth of 0.0 Å for Ge and 0.3 Å for Ir", "note": "The lattice lengths are the unstrained crystal's, and the bare levels the strained film's.", "bare_work_function_eV": 4.79}, "fit": "1 cell of Ir₃Ge₇(110) on 2 of PbSe(110), with [1-11] along [1-1-2], in 53.4 Å² and 84 atoms; the film is strained by +0.2% and +0.2% in the plane and +0.1% along its normal", "values": {"electron_barrier_eV": -0.06, "hole_barrier_eV": 0.21, "work_of_separation_J_per_m2": 1.05, "shortest_distance_across_A": 2.51, "interface_dipole_eV": 0.38}, "standard_errors": {"electron_barrier_eV": 0.06, "hole_barrier_eV": 0.06, "interface_dipole_eV": 0.06}, "definitions": {"electron_barrier_eV": "The substrate's conduction edge less the Fermi level.", "hole_barrier_eV": "The Fermi level less the substrate's valence edge.", "work_of_separation_J_per_m2": "The energy to part the interface into two relaxed slabs, with the film still strained.", "shortest_distance_across_A": "The shortest distance between an atom of the substrate and one of the film.", "interface_dipole_eV": "How far joining raises the film's levels against the substrate's, from where a common vacuum level puts them.", "standard_errors": "Rough allowances for tied endings, a field in a slab, charge in r²SCAN's bands or a semimetal's gap on the k-mesh. They aren't statistical, and leave out the method's own error."}, "search": ["the learned potential PET-MAD, with D3's dispersion, relaxed 30 placings of 3 pairs of endings, and has a work of separation of 1.18 J/m² for this one", "PbSe ends, before relaxing and in one cell of its face, in PbSe, PbSe at 2.2 Å", "Ir₃Ge₇ ends, before relaxing and in one cell of its face, in Ir₂Ge₂, Ge₂ at 1.0 Å, Ir₂Ge₂ at 2.0 Å, Ge₂ at 2.5 Å"], "other_endings": null, "bonding": "shortest distance across 2.51 Å (Ir–Se, the film's atom first); contacts within 1.17 times their covalent radii and 0.7 Å of both atoms' shortest: Ir–Se 3.7 per nm² at 2.51–2.52 Å, Ge–Pb 5.6 per nm² at 2.99–3.05 Å", "structure": {"cell_A": [[4.345, 6.145, 0.0], [-4.345, 6.145, 0.0], [0.0, 0.0, 50.4]], "symbols": "Pb Se Pb Se Pb Se Pb Se Pb Se Pb Se Pb Se Pb Se Pb Se Pb Se Pb Se Pb Se Pb Se Pb Se Pb Se Pb Se Pb Se Pb Se Pb Se Pb Se Pb Se Pb Se Ge Ge Ir Ir Ge Ge Ge Ge Ge Ge Ge Ge Ir Ir Ge Ge Ir Ir Ge Ge Ge Ge Ir Ir Ge Ge Ge Ge Ge Ge Ge Ge Ir Ir Ge Ge Ir Ir Ge Ge", "substrate_atoms": 44, "positions_from_the_learned_potential_A": [[0.0, 0.2, 7.45], [-0.0, 2.99, 7.41], [2.17, 3.08, 9.35], [-2.17, 6.14, 9.38], [0.0, 0.03, 11.76], [0.0, 3.04, 11.76], [2.17, 3.07, 13.84], [-2.17, 6.14, 13.84], [0.0, 0.0, 16.02], [-0.0, 3.07, 16.02], [2.17, 3.07, 18.19], [-2.17, 6.14, 18.19], [-0.0, 0.0, 20.36], [-0.0, 3.07, 20.36], [2.17, 3.07, 22.53], [-2.17, 6.14, 22.53], [-4.34, 6.15, 24.72], [0.01, 3.06, 24.67], [2.17, 3.08, 27.01], [-2.04, 6.13, 26.85], [0.01, 12.27, 28.67], [-0.0, 3.19, 29.06], [0.0, 6.34, 7.45], [-0.0, 9.13, 7.41], [-2.18, 3.08, 9.35], [2.17, 6.14, 9.38], [0.0, 6.17, 11.76], [0.0, 9.18, 11.76], [-2.17, 3.07, 13.84], [2.17, 6.14, 13.84], [0.0, 6.14, 16.02], [0.0, 9.22, 16.02], [-2.17, 3.07, 18.19], [2.17, 6.14, 18.19], [-0.0, 6.14, 20.36], [0.0, 9.22, 20.36], [2.17, 9.22, 22.53], [2.17, 6.14, 22.53], [0.0, 6.14, 24.71], [0.0, 9.23, 24.66], [2.17, 9.22, 27.01], [2.04, 6.13, 26.86], [0.02, 6.15, 29.69], [0.0, 9.19, 29.1], [0.01, 7.68, 42.98], [0.01, 4.9, 42.99], [1.45, 6.27, 41.27], [-1.42, 6.27, 41.26], [-1.37, 2.1, 41.53], [-2.93, 4.28, 41.52], [2.97, 4.29, 41.52], [1.41, 2.1, 41.52], [0.02, 4.69, 39.95], [0.01, 7.85, 39.95], [2.94, 6.27, 39.34], [-2.91, 6.27, 39.34], [0.01, 10.35, 39.27], [0.01, 2.2, 39.27], [2.19, 3.19, 38.44], [-2.16, 3.2, 38.44], [0.01, 8.36, 37.35], [0.02, 4.18, 37.35], [1.47, 6.27, 37.32], [-1.44, 6.27, 37.32], [0.01, 1.67, 36.8], [0.01, 10.88, 36.8], [-2.94, 6.27, 35.3], [2.97, 6.28, 35.29], [-1.44, 8.32, 35.27], [1.47, 4.22, 35.27], [-1.44, 4.22, 35.27], [1.47, 8.33, 35.27], [0.01, 10.93, 33.72], [0.01, 1.62, 33.72], [-1.35, 6.27, 33.22], [1.38, 6.27, 33.22], [0.01, 4.13, 33.27], [0.01, 8.42, 33.27], [-2.16, 3.2, 32.05], [2.19, 3.19, 32.05], [0.01, 2.09, 31.35], [0.01, 10.46, 31.33], [-2.79, 6.28, 31.19], [2.8, 6.28, 31.18]], "relaxed_positions_A": [[0.0, 0.2, 7.45], [-0.0, 2.99, 7.41], [2.17, 3.08, 9.35], [-2.17, 6.14, 9.38], [0.0, 0.03, 11.76], [0.0, 3.04, 11.76], [2.17, 3.07, 13.84], [-2.17, 6.14, 13.84], [0.0, 0.0, 16.02], [0.0, 3.07, 16.02], [2.17, 3.07, 18.19], [-2.17, 6.14, 18.19], [0.0, 0.0, 20.36], [0.0, 3.07, 20.36], [2.17, 3.07, 22.53], [-2.17, 6.14, 22.53], [-4.26, 6.16, 24.63], [0.0, 3.07, 24.69], [2.19, 3.08, 26.96], [-2.03, 6.18, 26.8], [0.01, 12.3, 28.56], [0.02, 3.24, 29.01], [0.0, 6.34, 7.45], [-0.0, 9.13, 7.41], [-2.18, 3.08, 9.35], [2.17, 6.14, 9.38], [0.0, 6.17, 11.76], [0.0, 9.18, 11.76], [-2.17, 3.07, 13.84], [2.17, 6.14, 13.84], [0.0, 6.14, 16.02], [0.0, 9.22, 16.02], [-2.17, 3.07, 18.19], [2.17, 6.14, 18.19], [0.0, 6.14, 20.36], [0.0, 9.22, 20.36], [2.17, 9.22, 22.53], [2.17, 6.14, 22.53], [0.02, 6.16, 24.67], [0.0, 9.25, 24.69], [2.19, 9.27, 26.96], [1.87, 6.18, 27.01], [0.25, 6.17, 29.49], [0.01, 9.18, 29.03], [0.03, 7.65, 42.89], [0.02, 4.87, 42.91], [1.46, 6.25, 41.18], [-1.41, 6.25, 41.18], [-1.36, 2.08, 41.44], [-2.92, 4.26, 41.44], [2.98, 4.27, 41.44], [1.42, 2.08, 41.44], [0.03, 4.66, 39.86], [0.02, 7.83, 39.86], [2.95, 6.25, 39.25], [-2.9, 6.25, 39.25], [0.03, 10.32, 39.19], [0.02, 2.17, 39.18], [2.2, 3.17, 38.36], [-2.15, 3.17, 38.36], [0.02, 8.33, 37.27], [0.03, 4.16, 37.27], [1.48, 6.25, 37.24], [-1.43, 6.25, 37.24], [0.03, 1.64, 36.71], [0.02, 10.86, 36.72], [-2.92, 6.25, 35.18], [2.97, 6.25, 35.19], [-1.43, 8.29, 35.21], [1.48, 4.2, 35.2], [-1.43, 4.21, 35.21], [1.48, 8.29, 35.21], [0.01, 10.89, 33.64], [0.01, 1.61, 33.64], [-1.3, 6.25, 33.15], [1.38, 6.25, 33.16], [0.02, 4.09, 33.21], [0.02, 8.4, 33.21], [-2.16, 3.17, 32.05], [2.19, 3.18, 32.05], [-0.01, 2.04, 31.22], [-0.0, 10.44, 31.21], [-2.91, 6.25, 31.25], [2.81, 6.25, 31.12]], "largest_force_eV_per_A": 0.035}, "notes_on_the_results": {"warnings": ["Spin–orbit coupling may close or invert PbSe's gap, so its edges may be out by a few tenths of an eV.", "A negative barrier's size isn't reliable, since the edges were corrected after the charge had settled, and the k-mesh misses the band's extremum. It means that there is little or no barrier, and that the other is about the gap.", "The comparison with measurements had no search of the whole zone, and took every spin–orbit shift from r²SCAN, so it doesn't test how the edges of PbSe are found here."], "why_null": "Values of other_endings that aren't known to be sound are left out."}, "run_times": ["structure search with the learned potential PET-MAD and D3 (84 atoms): 137 s on 16 vCPUs (Intel Xeon).", "r²SCAN+rVV10 potentials and edges of a bulk crystal in our DFT code (2 atoms): 4 s on 16 vCPUs (AMD EPYC).", "HSE06 band edges of a bulk crystal in our DFT code (2 atoms): 6 s on 16 vCPUs (AMD EPYC).", "r²SCAN+rVV10 relaxation of a slab in our DFT code, 7 runs (40 to 84 atoms): 41 to 282 s each on 16 vCPUs (AMD EPYC, Intel Xeon).", "r²SCAN+rVV10 single point of a slab in our DFT code, 3 runs (84 atoms): 186 to 230 s each on 60 vCPUs (AMD EPYC, Intel Xeon).", "r²SCAN+rVV10 single point of a slab in our DFT code, 4 runs (40 to 44 atoms): 69 to 108 s each on 16 vCPUs (AMD EPYC).", "HSE06 band edges of PbSe, at listed points and over the zone, in our DFT code (2 atoms): 9 s on 16 vCPUs (Intel Xeon).", "HSE06 band edges of PbSe over the zone, without and with spin–orbit coupling, each started from r²SCAN, in our DFT code (2 atoms): 41 s on 16 vCPUs (Intel Xeon)."]}